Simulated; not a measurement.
{"series": "Diffusion of Cu in place of Si, with one Si vacancy, along interfaces of MoSi2 (C11b)", "what_changes": "the liner or cap", "about": "These values are gathered from the members' own records, and the series may have further members that aren't given here. A pair of members is compared in the methods that have both. The methods disagree on it if two put it in opposite orders, each by more than any stated margin, and it's otherwise too close to tell if one is within that margin. Signs are counted likewise. A percentage is null where the mean size is within the margin. Agreement between methods doesn't show that they're right.", "quantities": [{"quantity": "migration barrier in the easiest direction, in eV", "methods_and_checks": ["r²SCAN forms and saddles in the DFT code, from a learned potential's search, with the other methods as single points on those structures, scaled to their own lattices. They're at 0 K, with one defect in a small periodic cell. Each migration barrier counts from the lowest state in its own cell, so an interface that binds the mover can have a higher one than the crystal and still carry more. A migration barrier leaves out the cost of forming the defect. Antisites weren't sought beside a guest, while one of the host's own defects stands for any small group that was found with that atom less or more. Guests weren't tried inside the liner or cap. This sort missed its lab check, of activation energies along wires' interfaces. Differences between liners or caps were off by 0.39 eV, or 128% of their measured size. Real liners and caps are often amorphous, and ours are crystals."], "members": [{"member": "coincidence interface of tetragonal MoSi2(110) with N-terminated TiN(111)", "r²SCAN": 1.36, "PBEsol": 1.43, "RPBE": 1.35}, {"member": "coincidence interface of tetragonal MoSi2(110) with O-terminated α-quartz SiO2(0001)", "note": "The clean interface already has Mo on a site of the crystal's Si (1.3 Å from the plane). Sites here are named by their atoms in the clean cell. So a guest or vacancy in such an atom's place is really on the other sublattice, and its binding includes that antisite's removal, while the other element in its place restores the crystal's order.", "r²SCAN": 2.62, "PBEsol": 2.75, "RPBE": 2.43}, {"member": "coincidence interface of tetragonal MoSi2(110) with Si-terminated 3C-SiC(111)", "r²SCAN": 1.79, "PBEsol": 1.67, "RPBE": 1.57}, {"member": "coincidence interface of tetragonal MoSi2(110) with Ta-terminated WC-type TaN(0001)", "r²SCAN": 1.87, "PBEsol": 1.81, "RPBE": 1.69}, {"member": "coincidence interface of tetragonal MoSi2(110) with Ti-terminated TiN(111)", "r²SCAN": 1.82, "PBEsol": 1.74, "RPBE": 1.66}, {"member": "coincidence interface of tetragonal MoSi2(110) with β-Si3N4(0001)", "note": "At the interface its lowest form is Cu on Mo, Mo on Si and an empty site of Si, which in r²SCAN is 0.59 eV under the lowest listed one with no antisite. For Cu in place of Si, with one Si vacancy, at the interface: its lowest form has an atom on another element's site, and might come apart. Such forms weren't sought systematically, so other cells may have one that was missed. In r²SCAN, at the relaxations' settings, it lies 0.56 eV under the lowest relaxed form with none, from which its barriers would be that much lower. For Cu in place of Si, with one Si vacancy, at the interface: its route along the normal to [-111] passes a form with an atom on another element's site, and such routes weren't sought systematically.", "r²SCAN": 2.84, "PBEsol": 2.67, "RPBE": 2.67}], "agreement": {"margin": 0.05, "all methods": {"on_each_member's_sign": {"agree": 6, "disagree": 0}, "on_each_pair's_order": {"agree": 12, "disagree": 1, "too_close_to_tell": 2}}, "PBEsol against r²SCAN": {"on_each_member's_sign": {"agree": 6, "disagree": 0}, "on_each_pair's_order": {"agree": 12, "disagree": 1, "too_close_to_tell": 2}, "mean_difference": -0.0383, "mean_absolute_difference_as_percent_of_the_mean_size": 5.1, "mean_absolute_difference_in_changes_between_members_as_percent_of_their_mean_size": 21.0}, "RPBE against r²SCAN": {"on_each_member's_sign": {"agree": 6, "disagree": 0}, "on_each_pair's_order": {"agree": 13, "disagree": 0, "too_close_to_tell": 2}, "mean_difference": -0.155, "mean_absolute_difference_as_percent_of_the_mean_size": 7.6, "mean_absolute_difference_in_changes_between_members_as_percent_of_their_mean_size": 11.6}}}, {"quantity": "segregation energy of the lowest state, in eV (negative where it's bound)", "methods_and_checks": ["r²SCAN forms and saddles in the DFT code, from a learned potential's search, with the other methods as single points on those structures, scaled to their own lattices. They're at 0 K, with one defect in a small periodic cell. Each migration barrier counts from the lowest state in its own cell, so an interface that binds the mover can have a higher one than the crystal and still carry more. A migration barrier leaves out the cost of forming the defect. Antisites weren't sought beside a guest, while one of the host's own defects stands for any small group that was found with that atom less or more. Guests weren't tried inside the liner or cap. This sort missed its lab check, of activation energies along wires' interfaces. Differences between liners or caps were off by 0.39 eV, or 128% of their measured size. Real liners and caps are often amorphous, and ours are crystals. The perfect crystal's energy, from which a segregation energy counts, is corrected to a cell of 432 sites, by a method's own change there, or else by that of r²SCAN (or RPBE, for RPBE+D4). In MoSi2 and WSi2 a defect's energy can converge slowly with the cell's size. So a weak binding's sign may differ at a lower coverage. "], "members": [{"member": "coincidence interface of tetragonal MoSi2(110) with N-terminated TiN(111)", "r²SCAN": -1.98, "PBEsol": -1.61, "RPBE": -1.88}, {"member": "coincidence interface of tetragonal MoSi2(110) with O-terminated α-quartz SiO2(0001)", "note": "The clean interface already has Mo on a site of the crystal's Si (1.3 Å from the plane). Sites here are named by their atoms in the clean cell. So a guest or vacancy in such an atom's place is really on the other sublattice, and its binding includes that antisite's removal, while the other element in its place restores the crystal's order.", "r²SCAN": -2.12, "PBEsol": -2.05, "RPBE": -1.94}, {"member": "coincidence interface of tetragonal MoSi2(110) with Si-terminated 3C-SiC(111)", "r²SCAN": -1.65, "PBEsol": -1.32, "RPBE": -1.29}, {"member": "coincidence interface of tetragonal MoSi2(110) with Ta-terminated WC-type TaN(0001)", "r²SCAN": -2.08, "PBEsol": -1.93, "RPBE": -1.84}, {"member": "coincidence interface of tetragonal MoSi2(110) with Ti-terminated TiN(111)", "r²SCAN": -1.23, "PBEsol": -1.09, "RPBE": -1.06}, {"member": "coincidence interface of tetragonal MoSi2(110) with β-Si3N4(0001)", "note": "At the interface its lowest form is Cu on Mo, Mo on Si and an empty site of Si, which in r²SCAN is 0.59 eV under the lowest listed one with no antisite. For Cu in place of Si, with one Si vacancy, at the interface: its lowest form has an atom on another element's site, and might come apart. Such forms weren't sought systematically, so other cells may have one that was missed. In r²SCAN, at the relaxations' settings, it lies 0.56 eV under the lowest relaxed form with none, from which its barriers would be that much lower. For Cu in place of Si, with one Si vacancy, at the interface: its route along the normal to [-111] passes a form with an atom on another element's site, and such routes weren't sought systematically.", "r²SCAN": -2.2, "PBEsol": -1.95, "RPBE": -1.85}], "agreement": {"margin": 0.05, "all methods": {"on_each_member's_sign": {"agree": 6, "disagree": 0}, "on_each_pair's_order": {"agree": 10, "disagree": 1, "too_close_to_tell": 4}}, "PBEsol against r²SCAN": {"on_each_member's_sign": {"agree": 6, "disagree": 0}, "on_each_pair's_order": {"agree": 12, "disagree": 1, "too_close_to_tell": 2}, "mean_difference": 0.218, "mean_absolute_difference_as_percent_of_the_mean_size": 11.6, "mean_absolute_difference_in_changes_between_members_as_percent_of_their_mean_size": 34.1}, "RPBE against r²SCAN": {"on_each_member's_sign": {"agree": 6, "disagree": 0}, "on_each_pair's_order": {"agree": 10, "disagree": 1, "too_close_to_tell": 4}, "mean_difference": 0.233, "mean_absolute_difference_as_percent_of_the_mean_size": 12.4, "mean_absolute_difference_in_changes_between_members_as_percent_of_their_mean_size": 29.9}}}, {"quantity": "migration barrier in the easiest direction less the perfect crystal's, in eV"}, {"quantity": "activation energy of that mover's dilute flux in the easiest direction less the perfect crystal's, in eV (with the segregation energy counted)"}]}